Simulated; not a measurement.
{"reaction": "HfCpCl3 + cyclo[OSiH2OSiH2OSiH2OSiH2] → Hf(OSiH2OSiH2OSiH2OSiH2(cyclo[CHCHCHCHCH]))Cl3", "site": "cyclo[OSiH2OSiH2OSiH2OSiH2] stands for a siloxane ring of four Si. The surface is silica.", "what": "Exchange, which opens the ring. It breaks Hf–C and Si–O, and makes Hf–O and Si–C.", "abbreviations": {"Cp": "cyclopentadienyl, C5H5"}, "about": "In area-selective deposition, unwanted growth often starts at a few sites or flaws of the surface that should stay bare. This is one first reaction at such a site, of a precursor, a fragment of one, an inhibitor, a co-reactant or a by-product. The second reactant is a small molecule that stands for one site of a surface, and its other groups only cap the bonds that would go on into the solid. It's free in the gas, so it lacks the solid's stiffness, crowding and neighbouring sites, and a cap that bends round and binds can set a value or a trend. Each molecule is taken as a monomer, though some dimerise, as many of Al's do. The entropies and rates are those of two free molecules, so they don't give a chance of sticking to a surface. The reaction was listed by rule, so the same pair may react faster in another way, and its molecules may never have been made. A complex may be held by a cap, and needn't be the lowest. Formulas show which atoms were joined at the start, and no multiple bonds.", "method": {"program": "PySCF 2.15.1, in Gaussian basis sets with density fitting. Elements beyond Kr have scalar-relativistic core potentials, and lighter ones no relativity.", "search": "The learned potential OrbMol-v2 searched each molecule's shapes, conformers and spins. It sought the path from random guesses with the bonds half made, and by drawing the free molecules together, and followed each saddle down on both sides. Isomers of one complex are taken to interconvert freely.", "structures": "The lowest few forms of each molecule and the lowest path's saddles were relaxed in ωB97X-D3(BJ), in def2-TZVP with def2-SVP on C and H. So were that path's intermediates, and the reactants' complex and the deepest one where the potential binds them by over 34 kJ/mol, in one whole spin. That functional also gave the harmonic vibrations (by finite differences), the dipoles, the Mayer bond orders and the Hirshfeld charges, whose free atoms are spherical, spin-restricted Hartree–Fock ones.", "energies": "Single points on those structures in def2-TZVPD, with no counterpoise correction. ωB97M-V is the main method, and each molecule has the spin that is lowest in it. Open shells are unrestricted, and so is a singlet saddle, pair's complex or molecule with a partly filled d shell, where ωB97X-D3(BJ) finds that lower. Those states were tested for stability only in that functional, from which the others start. The d⁰ molecules of Cr, Ru and Os were tested too, unless a doubt says otherwise, but are taken as open shells only where all four functionals prefer that by 8 kJ/mol or more, since exact exchange favours it. Other singlet molecules are restricted and untested. r²SCAN has no exact exchange, and usually puts barriers too low. Spin–orbit coupling is left out, but for the levels of free O, OH and halogen atoms, which are from separate first-order PBE0 runs in our DFT code.", "thermal_terms": "Ideal gases at 1 bar, of rigid rotors with unscaled harmonic vibrations, each in one conformer. The entropy of modes under about 100 cm⁻¹ is damped by Grimme's formula. All the methods share these terms.", "rates": "Transition-state theory from the free reactants over each saddle, with Eckart's tunnelling. That is in series with their meeting, as hard spheres 5 Å across, and with the products' parting, by detailed balance with such a meeting (or for a single product, with its falling apart at kT/h). They're forward rates, in the limit of high pressure, with any complex in a steady state. An error of 10 kJ/mol changes one eightfold at 300 °C. The shared entropies' error can be tenfold too, and isn't in the spread.", "starts": "The second search also started from saddles that further searches had found on the potential, mostly by starting from the same molecule's at other sites."}, "known_errors": ["Against measurements on small molecules, ωB97M-V missed three of our five marks. Its reaction enthalpies are off by 7 kJ/mol on average (8%) in 27 cases with no transition metal, which passed, and by 20 (24%) in 14 with one, which missed. Its 16 rates of abstraction are off threefold on average, which passed. Its 12 other rates are off twentyfold, and their changes between like cases by 106%, which missed. The worst are its only two of transition metals: Ti(NMe2)4 with NH3 is ten million times too slow, for no known reason, and Fe(CO)4 with H2, which changes spin, 20,000 times too fast. Its 20 activation energies are off by 7 kJ/mol (42%), which missed. In that order CCSD(T), which lacks that Ti case, is off by 6%, 16%, elevenfold, eightfold and 21%. Four more cases have no calculated rate. Nearly all the rates are of silanes and germanes, and none is of Mo, W, Ru, Rh or Ir, nor of an exchange between centres, a silylation, an addition to an oxo or a transfer of O.", "In 47 random cases with a rate, most of them small, a separate search from other random starts gave one over ten times higher in 1 (2%), by 300,000 times, and over ten times lower in 2.", "DFT refines only the potential's lowest saddle for a stage, unless that fails. ", "No site's model was checked against a measurement on a surface. So a small difference between two sites may be chance."], "molecules": {"HfCpCl3": {"spin": "singlet", "reacting_bonds": ["Hf–C 2.47 Å, order 0.37; summed over that group's 5 donor atoms, 1.82"], "charges_e": ["Hf +0.56"], "dipole_D": 4.32, "symmetry_number": 1}, "cyclo[OSiH2OSiH2OSiH2OSiH2]": {"spin": "singlet", "reacting_bonds": ["Si–O 1.63 Å, order 1.12"], "charges_e": ["Si +0.50"], "dipole_D": 0.0, "symmetry_number": 4}, "Hf(OSiH2OSiH2OSiH2OSiH2(cyclo[CHCHCHCHCH]))Cl3": {"search": "This form is from a further search, which drew its ligands' loose donor atoms to the metal. It's 7 kJ/mol under the first search's in ωB97M-V, from which the path was sought.", "spin": "singlet", "reacting_bonds": ["Hf–O 1.93 Å, order 1.06", "Si–C 1.87 Å, order 0.96"], "charges_e": ["Hf +0.64", "Si +0.41"], "dipole_D": 5.4, "symmetry_number": 1}}, "the_parted_bond_in_the_product": "Hf–C 4.26 Å, order 0.00", "reaction_enthalpy_at_298_K_kJ_mol": {"ωB97M-V": 45.0, "PW6B95-D3(BJ)": 49.9, "PBE0-D3(BJ)": 51.0, "r²SCAN-D4": 51.1, "range": "6.1 kJ/mol, 12% of their mean size", "signs": "agree"}, "of_which_zero_point_kJ_mol": 0.1, "reaction_entropy_at_298_K_J_mol_K": -201.1, "ωB97M-V_reaction_free_energy_at_1_bar_kJ_mol": {"100 °C": 120.5, "200 °C": 140.9, "300 °C": 161.1, "400 °C": 181.0}, "paths": [{"whole_spin": "singlet", "tries": 130, "path": "The lowest that one search found. A lower one may exist.", "another_search": "Those tries were in two searches, and the other's path is 1.1 powers of ten slower at 300 °C in ωB97M-V.", "stages": [{"saddle_between": "the reactants' complex and the product, by descents on the potential, whose saddle is like this one", "imaginary_mode_cm-1": "143i", "enthalpy_over_the_free_reactants_at_298_K_kJ_mol": {"ωB97M-V": 146.7, "PW6B95-D3(BJ)": 135.9, "PBE0-D3(BJ)": 147.4, "r²SCAN-D4": 147.9, "range": "12.0 kJ/mol, 8% of their mean size", "signs": "agree"}, "of_which_zero_point_kJ_mol": 2.5, "entropy_at_298_K_J_mol_K": -232.6, "parting": ["Hf–C 2.38 Å, order 0.60; summed over that group's 5 donor atoms, 0.97", "Si–O 1.71 Å, order 0.87"], "forming": ["Hf–O 2.22 Å, order 0.41", "Si–C 2.75 Å, order 0.17"], "other_bonds_between_the_two": ["Hf–O 2.44 Å, order 0.22", "C–Si 2.74 Å, order 0.20"], "charge_on_the_first_reactants_atoms_e": -0.09, "structure_Å": "Hf 0.00 0.00 0.00; C -1.83 -2.47 0.13; H -1.14 -3.32 0.21; C -1.77 -1.29 0.92; H -1.27 -1.21 1.90; C -2.83 -0.42 0.48; H -3.14 0.50 0.98; C -3.51 -1.09 -0.56; H -4.40 -0.74 -1.08; C -2.89 -2.35 -0.77; H -3.17 -3.08 -1.53; Cl 1.43 -1.78 0.55; Cl 0.15 1.37 1.90; Cl 1.74 0.89 -1.42; O -1.15 -0.25 -1.89; Si -0.44 -0.69 -3.35; H -1.50 -1.33 -4.15; H 0.64 -1.63 -2.98; O 0.09 0.61 -4.14; Si 0.63 2.16 -4.18; H 0.14 2.74 -5.45; H 2.11 2.18 -4.12; O -0.01 3.06 -2.98; Si -0.40 3.32 -1.43; H -1.40 4.41 -1.40; H 0.75 3.59 -0.55; O -1.19 1.95 -0.85; Si -2.27 1.05 -1.76; H -2.31 1.43 -3.19; H -3.61 1.38 -1.27"}]}], "rates": {"°C": [100, 200, 300, 400], "log10_rate_constant_cm3_per_molecule_and_s": {"ωB97M-V": [-39.0, -34.3, -31.2, -29.0], "PW6B95-D3(BJ)": [-37.5, -33.2, -30.3, -28.2], "PBE0-D3(BJ)": [-39.1, -34.4, -31.3, -29.1], "r²SCAN-D4": [-39.2, -34.5, -31.4, -29.1], "range": [1.7, 1.3, 1.1, 0.9]}, "ωB97M-V_log10_chance_per_collision": [-29.3, -24.7, -21.6, -19.5], "ωB97M-V_limited_at_300_°C_by": "a saddle", "ωB97M-V_tunnelling_factor_at_the_highest_saddle": [1.0, 1.0, 1.0, 1.0]}, "doubts": ["Some of these results are doubtful; see the notes after them."], "notes_on_the_results": {"doubts": ["In the product the new group has bent back and binds the metal again (Hf–O 2.38 Å, order 0.25; Hf–O 2.32 Å, order 0.28), which lowers its enthalpy and entropy. A surface may not allow that, unless it's by a neighbouring group of the site itself.", "The highest saddle is also held by another of the model's groups (Hf–O 2.44 Å, order 0.22). Unless that is a neighbouring group of the site itself, a surface may not offer it, so the saddle may lie too low."]}, "run_times": ["search over shapes, conformers and spins, with the learned potential OrbMol-v2, 2 runs (14 to 16 atoms): 26 to 55 s each on 4 vCPUs (AMD EPYC, Intel Xeon).", "ωB97X-D3(BJ) relaxations and vibrations, and single points in four functionals, in PySCF (14 atoms): 1,043 s on 8 vCPUs (AMD EPYC).", "ωB97X-D3(BJ) relaxations and vibrations, and single points in four functionals, in PySCF (16 atoms): 630 s on 16 vCPUs (AMD EPYC).", "search over shapes, conformers and spins, with the learned potential OrbMol-v2 (30 atoms): 199 s on 16 vCPUs (AMD EPYC).", "ωB97X-D3(BJ) relaxations and vibrations, and single points in four functionals, in PySCF, 3 runs (30 atoms): 7,274 to 12,354 s each on 32 vCPUs (AMD EPYC, Intel Xeon).", "search for a reaction's path, with the learned potential OrbMol-v2, 2 runs (30 atoms): 807 to 1,204 s each on 16 vCPUs (AMD EPYC, Intel Xeon).", "ωB97X-D3(BJ) saddle search and vibrations, and single points in four functionals, in PySCF, 2 runs (30 atoms): 6,176 to 6,734 s each on 32 vCPUs (AMD EPYC).", "search for forms with a further donor on the metal, with the learned potential OrbMol-v2 (30 atoms): 217 s on 8 vCPUs (AMD EPYC)."]}